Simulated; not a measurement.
{"series": "Thermal ALD on CoSi₂(110) with SiCl4 and then H2", "what_changes": "the metal's precursor", "about": "These values are gathered from the members' own records, and the series may have further members that aren't given here. A pair of members is compared in the methods that have both. The methods disagree on it if two put it in opposite orders, each by more than any stated margin, and it's otherwise too close to tell if one is within that margin. Signs are counted likewise. A percentage is null where the mean size is within the margin. Agreement between methods doesn't show that they're right.", "quantities": [{"quantity": "the lowest temperature at which the film grows, limited or not, in K", "methods_and_checks": ["Our own mean-field simulations of thermal ALD on one face of the film, every 25 °C from 50 to 650 °C, with rate constants from plane-wave DFT: rev-vdW-DF2's structures and vibrations, and each functional's single points. Doses are 10 Pa of the precursor for 2 s and 100 Pa of each co-reactant for 10 s. optB88-vdW is close kin to rev-vdW-DF2, and RPBE has no dispersion, which can give a molecule a false barrier to landing. The model has only the film's own surface and buries free carbon only where a quantity says so, so it can miss the decomposition that ends a real window. It assumes that by-products never return, so that an uphill cycle can run, that a dose of Si or B limits itself, and that just one layer of a compound film can react in a cycle, and mixes freely. It also assumes that H and a co-reactant's own species don't crowd the precursor's, though in DFT's layers they do. Many windows rest on that, so a note gives rev-vdW-DF2's value with shared crowding where it differs. Each cycle has its own list of steps, whose choice can change a carbon-bearing precursor's growth hundreds of times, and decide whether there is any. A full layer can jam, since a step's products need their whole size in it, which can give a false lack of growth. Growth can be very sensitive to those sizes: making one residue 7% smaller cut one cycle's a hundredfold, and giving fragments that differ only in H their own sizes, in place of one, moved some onsets by over 200 K, in several functionals alike. Growth counts as the film's where it's near its composition, the precursor doesn't go on depositing with its residues, and no one foreign solid stays favoured, with over one atom a nm² of its foreign elements on the face, through all the doses (in unlimited growth, the precursor's) of the last cycle, or of most of the last ones where they swing. One usually is after some dose, so a real film may be impure. Growth doesn't count as self-limited where a longer dose of the precursor, or of a co-reactant with Al or Zn, was found to raise the deposit steeply, to several layers. All four functionals put every checked deposition from a halide, a carbonyl or RuO4 too far uphill, by about half of its enthalpy's mean size, so a lack of growth, or etching, may be false even where they agree. This model missed our pass mark against published processes (70% of each outcome right, and temperatures within 50 K, better than guessing their median and 75% in order). So did an earlier version, whose cases guided its changes. It ran at its own doses, on flat faces, and is fitted to no case, but wasn't built blind to any. Growth counted, self-limited or not, at any temperature that the paper tried, unless one foreign solid stayed favoured. The figures are rev-vdW-DF2's. Its new cases are too few for a pass. Of 6 processes that grew the metal, it grew it in 3, but all of those are just old cases with one more dose. In 6 that grew an oxide or a nitride, it grew no metal, but nothing else either. For 7 precursors, its temperatures of decomposition were a mean 219 K from the published ones (42% of the absolute temperature; +162 K with its sign), or 120 K (23%; +40 K) if their carbon can become graphite, against 85 K for guessing their median. Many of the published ones are only upper bounds, and one is disputed. On the old cases, which are no test of the changes, it grew the metal in 19 of the 24 that did (RPBE in 4, and rev-vdW-DF2 in 2 if every adsorbate crowds every other), and wrongly in 3 of the 11 that didn't. It was off by 78 K (16%; +58 K) in 18 lowest reported temperatures of growth, against 47 K for guessing, and by 267 K (50%; +255 K) in 8 of decomposition, or 126 K (24%; +37 K) with graphite, against 86 K. Temperatures outside 50 to 650 °C count as those ends, and without graphite 9 of the 15 precursors didn't decompose below 650 °C. Most of the processes that grew the metal burn the ligands of Ru, Rh or Ir, and none confirms the model's growth from a chloride, or of a silicide or an aluminide. The model also missed our pass mark on published processes for Co, Cu, Ni, Pt, W and four nitrides, with no silicide or aluminide among them. They were listed beforehand, but the model was then changed after runs on closely related cycles, and a few weren't calculated. In rev-vdW-DF2 it grew the metal in 13 of 15 that did (7 if every adsorbate crowds every other, and 4 in RPBE), though two of those were only a Cu precursor's own decomposition. The count stayed at 13 until more of nitrogen's steps were added, which made it 14, but that came after these results had been seen, so the gain is no test. It grew the metal in just 2 of 12 more that had been set aside as poorer tests. It grew a conducting nitride in 2 of 10 that did, and only from 450 °C. Of 28 that gave an oxide, another nitride or nothing, it wrongly grew the conductor in 11 (4 with that crowding), and nothing in 14. With O₂ or O₃ as the only co-reactant, all 12 processes of Co, Cu, Ni and W really gave oxides, but it gave the metal in 7. It was off by a mean 122 K (23% of the absolute temperature; +89 K with its sign) in 11 lowest reported temperatures of growth, most of all on the nitrides, against 79 K for guessing their median. In 11 temperatures of decomposition, many only bounds and none on Cu or Ni, it was off by 264 K (51%; +264 K), or 135 K (26%; +84 K) with graphite, against 66 K. Those figures count as 650 °C the 2 that didn't grow below that, and the 7 that didn't decompose (1 with graphite)."], "members": [{"member": "Co(CH2CHCH2)(CO)3", "note": "None up to 923 K in rev-vdW-DF2, r²SCAN+rVV10, optB88-vdW and RPBE. How much of it would form wasn't calculated. The precursor's carbon has no sink in the model's main runs, so any that stays shuts the face, and limits the growth by assumption. A lack of deposition by the precursor alone, or a window's upper end, is therefore no sign that it's stable. In the other limit, if its carbon can also become graphite with no barrier, which may be too easy, the precursor alone first goes on depositing at 475 °C in rev-vdW-DF2. Only bare C atoms and chains become graphite, so any other fragments can jam the face, and delay that by over 100 K."}, {"member": "Co(CO)3(NO)", "note": "None up to 923 K in rev-vdW-DF2, r²SCAN+rVV10, optB88-vdW and RPBE. How much of it would form wasn't calculated. The precursor's carbon has no sink in the model's main runs, so any that stays shuts the face, and limits the growth by assumption. A lack of deposition by the precursor alone, or a window's upper end, is therefore no sign that it's stable. In the other limit, if its carbon can also become graphite with no barrier, which may be too easy, the precursor alone still stops up to 650 °C in rev-vdW-DF2. Other residues, or fragments that don't reach bare C, can still shut the face, so that is no sign of stability either. Near or below the simulated amounts of N* and O*, DFT's layers rebuild the face or react, so their saturation is unsure, and a real face may go on reacting."}, {"member": "Co(EtCp)2", "note": "None up to 923 K in rev-vdW-DF2, optB88-vdW and RPBE. The cycles already deposit from 698 K in rev-vdW-DF2 (solid C) and 698 K in r²SCAN+rVV10 (solid SiC), and only the favouring of that solid keeps this from counting. How much of it would form wasn't calculated. Any metal from the precursor by itself grows at this compound face's rates, though it would soon cover the face, so such growth may be false. The precursor's carbon has no sink in the model's main runs, so any that stays shuts the face, and limits the growth by assumption. A lack of deposition by the precursor alone, or a window's upper end, is therefore no sign that it's stable. In the other limit, if its carbon can also become graphite with no barrier, which may be too easy, the precursor alone first goes on depositing at 400 °C in rev-vdW-DF2. Only bare C atoms and chains become graphite, so any other fragments can jam the face, and delay that by over 100 K. ", "r²SCAN+rVV10": 773.0}, {"member": "Co(Me-amd)2", "note": "None up to 923 K in rev-vdW-DF2, r²SCAN+rVV10, optB88-vdW and RPBE. The precursor's carbon has no sink in the model's main runs, so any that stays shuts the face, and limits the growth by assumption. A lack of deposition by the precursor alone, or a window's upper end, is therefore no sign that it's stable. In the other limit, if its carbon can also become graphite with no barrier, which may be too easy, the precursor alone first goes on depositing at 350 °C in rev-vdW-DF2. Only bare C atoms and chains become graphite, so any other fragments can jam the face, and delay that by over 100 K. Each functional takes free Co(Me-amd)2 at its own lowest spin, with 1 unpaired electron in rev-vdW-DF2, but 3 in r²SCAN+rVV10. On the face they all began from rev-vdW-DF2's spin, so one that favours another may bind it too weakly, by up to several tenths of an eV."}, {"member": "Co(acac)2", "note": "None up to 923 K in rev-vdW-DF2, r²SCAN+rVV10, optB88-vdW and RPBE. The precursor's carbon has no sink in the model's main runs, so any that stays shuts the face, and limits the growth by assumption. A lack of deposition by the precursor alone, or a window's upper end, is therefore no sign that it's stable. In the other limit, if its carbon can also become graphite with no barrier, which may be too easy, the precursor alone still stops up to 650 °C in rev-vdW-DF2. Other residues, or fragments that don't reach bare C, can still shut the face, so that is no sign of stability either. Each functional takes free Co(acac)2 at its own lowest spin, with 1 unpaired electron in rev-vdW-DF2, but 3 in r²SCAN+rVV10. On the face they all began from rev-vdW-DF2's spin, so one that favours another may bind it too weakly, by up to several tenths of an eV. Near or below the simulated amounts of O*, DFT's layers rebuild the face or react, so their saturation is unsure, and a real face may go on reacting."}, {"member": "Co(acac)3", "note": "None up to 923 K in rev-vdW-DF2, r²SCAN+rVV10, optB88-vdW and RPBE. The precursor's carbon has no sink in the model's main runs, so any that stays shuts the face, and limits the growth by assumption. A lack of deposition by the precursor alone, or a window's upper end, is therefore no sign that it's stable. In the other limit, if its carbon can also become graphite with no barrier, which may be too easy, the precursor alone still stops up to 650 °C in rev-vdW-DF2. Other residues, or fragments that don't reach bare C, can still shut the face, so that is no sign of stability either. Near or below the simulated amounts of O*, DFT's layers rebuild the face or react, so their saturation is unsure, and a real face may go on reacting."}, {"member": "Co(iPr-amd)2", "note": "None up to 923 K in rev-vdW-DF2, optB88-vdW and RPBE. The cycles already deposit from 673 K in rev-vdW-DF2 (solid Si3N4) and 698 K in r²SCAN+rVV10 (solid Si3N4), and only the favouring of that solid keeps this from counting. How much of it would form wasn't calculated. As the precursor lands, a ligand already lets go of much of its hold on the metal, so its binding includes that, and its first barriers aren't those of the whole molecule. Whether a search finds such a form is partly chance, and can make similar precursors' binding differ by over 2 eV. The precursor's carbon has no sink in the model's main runs, so any that stays shuts the face, and limits the growth by assumption. A lack of deposition by the precursor alone, or a window's upper end, is therefore no sign that it's stable. In the other limit, if its carbon can also become graphite with no barrier, which may be too easy, the precursor alone first goes on depositing at 375 °C in rev-vdW-DF2. Only bare C atoms and chains become graphite, so any other fragments can jam the face, and delay that by over 100 K. Each functional takes free Co(iPr-amd)2 at its own lowest spin, with 1 unpaired electron in rev-vdW-DF2, but 3 in r²SCAN+rVV10 and 3 in RPBE. On the face they all began from rev-vdW-DF2's spin, so one that favours another may bind it too weakly, by up to several tenths of an eV. At 350 °C in optB88-vdW the cycles don't settle, but swing, and their mean is given. Such swings need the model's uniform layer, and may not be real.", "r²SCAN+rVV10": 773.0}, {"member": "Co(iPr-dad)2", "note": "None up to 923 K in rev-vdW-DF2, optB88-vdW and RPBE. The cycles already deposit from 698 K in rev-vdW-DF2 (solid C) and 698 K in r²SCAN+rVV10 (solid SiC), and only the favouring of that solid keeps this from counting. How much of it would form wasn't calculated. The precursor's carbon has no sink in the model's main runs, so any that stays shuts the face, and limits the growth by assumption. A lack of deposition by the precursor alone, or a window's upper end, is therefore no sign that it's stable. In the other limit, if its carbon can also become graphite with no barrier, which may be too easy, the precursor alone first goes on depositing at 500 °C in rev-vdW-DF2. Only bare C atoms and chains become graphite, so any other fragments can jam the face, and delay that by over 100 K. ", "r²SCAN+rVV10": 773.0}, {"member": "Co(tmeda)Cl2", "note": "None up to 923 K in rev-vdW-DF2, r²SCAN+rVV10, optB88-vdW and RPBE. Any metal from the precursor by itself grows at this compound face's rates, though it would soon cover the face, so such growth may be false. The precursor's carbon has no sink in the model's main runs, so any that stays shuts the face, and limits the growth by assumption. A lack of deposition by the precursor alone, or a window's upper end, is therefore no sign that it's stable. In the other limit, if its carbon can also become graphite with no barrier, which may be too easy, the precursor alone first goes on depositing at 400 °C in rev-vdW-DF2. Only bare C atoms and chains become graphite, so any other fragments can jam the face, and delay that by over 100 K. Growth counts as self-limited at 500 to 550 °C in optB88-vdW, but may not be saturated, since at up to 100 K less the deposit rises steeply with a longer dose. "}, {"member": "Co2(CO)8", "note": "None up to 923 K in rev-vdW-DF2, r²SCAN+rVV10, optB88-vdW and RPBE. Any metal from the precursor by itself grows at this compound face's rates, though it would soon cover the face, so such growth may be false. The precursor's carbon has no sink in the model's main runs, so any that stays shuts the face, and limits the growth by assumption. A lack of deposition by the precursor alone, or a window's upper end, is therefore no sign that it's stable. In the other limit, if its carbon can also become graphite with no barrier, which may be too easy, the precursor alone first goes on depositing at 225 °C in rev-vdW-DF2. Only bare C atoms and chains become graphite, so any other fragments can jam the face, and delay that by over 100 K."}, {"member": "CoCl2", "note": "None up to 923 K in rev-vdW-DF2, r²SCAN+rVV10, optB88-vdW and RPBE. For this halide the functionals may err downhill. rev-vdW-DF2's enthalpy of 1/2 [CoCl2]2(g) → Co(s) + Cl2(g) at 25 °C is 0.99 eV, 40% under ωB97M-V's 1.66 (which uses the metal's measured sublimation), and optB88-vdW's is near it. So their growth, above all by the precursor alone, may be false or begin too cold. Any metal from the precursor by itself grows at this compound face's rates, though it would soon cover the face, so such growth may be false. In rev-vdW-DF2 CoCl2's dose is over 10,000 times its vapour pressure at 50 to 225 °C, so it would probably just condense there. The model doesn't let it, so any growth there may be false."}, {"member": "CoCp(CO)2", "note": "None up to 923 K in rev-vdW-DF2, r²SCAN+rVV10, optB88-vdW and RPBE. As the precursor lands, a ligand already lets go of much of its hold on the metal, so its binding includes that, and its first barriers aren't those of the whole molecule. Whether a search finds such a form is partly chance, and can make similar precursors' binding differ by over 2 eV. The precursor's carbon has no sink in the model's main runs, so any that stays shuts the face, and limits the growth by assumption. A lack of deposition by the precursor alone, or a window's upper end, is therefore no sign that it's stable. In the other limit, if its carbon can also become graphite with no barrier, which may be too easy, the precursor alone first goes on depositing at 450 °C in rev-vdW-DF2. Only bare C atoms and chains become graphite, so any other fragments can jam the face, and delay that by over 100 K. At 250 °C in RPBE, where no growth is given, Co starts to deposit within 200 more cycles, though perhaps not as the pure film. A functional was run so long at one temperature at most, so growth may start late at others too."}, {"member": "CoH(PF3)4", "note": "None up to 923 K in rev-vdW-DF2, r²SCAN+rVV10, optB88-vdW and RPBE. Any metal from the precursor by itself grows at this compound face's rates, though it would soon cover the face, so such growth may be false. "}]}, {"quantity": "the lowest temperature at which the precursor by itself goes on depositing its metal, or a carbide, nitride, oxide or phosphide of it, in K", "methods_and_checks": ["Our own mean-field simulations of thermal ALD on one face of the film, every 25 °C from 50 to 650 °C, with rate constants from plane-wave DFT: rev-vdW-DF2's structures and vibrations, and each functional's single points. Doses are 10 Pa of the precursor for 2 s and 100 Pa of each co-reactant for 10 s. optB88-vdW is close kin to rev-vdW-DF2, and RPBE has no dispersion, which can give a molecule a false barrier to landing. The model has only the film's own surface and buries free carbon only where a quantity says so, so it can miss the decomposition that ends a real window. It assumes that by-products never return, so that an uphill cycle can run, that a dose of Si or B limits itself, and that just one layer of a compound film can react in a cycle, and mixes freely. It also assumes that H and a co-reactant's own species don't crowd the precursor's, though in DFT's layers they do. Many windows rest on that, so a note gives rev-vdW-DF2's value with shared crowding where it differs. Each cycle has its own list of steps, whose choice can change a carbon-bearing precursor's growth hundreds of times, and decide whether there is any. A full layer can jam, since a step's products need their whole size in it, which can give a false lack of growth. Growth can be very sensitive to those sizes: making one residue 7% smaller cut one cycle's a hundredfold, and giving fragments that differ only in H their own sizes, in place of one, moved some onsets by over 200 K, in several functionals alike. Growth counts as the film's where it's near its composition, the precursor doesn't go on depositing with its residues, and no one foreign solid stays favoured, with over one atom a nm² of its foreign elements on the face, through all the doses (in unlimited growth, the precursor's) of the last cycle, or of most of the last ones where they swing. One usually is after some dose, so a real film may be impure. Growth doesn't count as self-limited where a longer dose of the precursor, or of a co-reactant with Al or Zn, was found to raise the deposit steeply, to several layers. All four functionals put every checked deposition from a halide, a carbonyl or RuO4 too far uphill, by about half of its enthalpy's mean size, so a lack of growth, or etching, may be false even where they agree. This model missed our pass mark against published processes (70% of each outcome right, and temperatures within 50 K, better than guessing their median and 75% in order). So did an earlier version, whose cases guided its changes. It ran at its own doses, on flat faces, and is fitted to no case, but wasn't built blind to any. Growth counted, self-limited or not, at any temperature that the paper tried, unless one foreign solid stayed favoured. The figures are rev-vdW-DF2's. Its new cases are too few for a pass. Of 6 processes that grew the metal, it grew it in 3, but all of those are just old cases with one more dose. In 6 that grew an oxide or a nitride, it grew no metal, but nothing else either. For 7 precursors, its temperatures of decomposition were a mean 219 K from the published ones (42% of the absolute temperature; +162 K with its sign), or 120 K (23%; +40 K) if their carbon can become graphite, against 85 K for guessing their median. Many of the published ones are only upper bounds, and one is disputed. On the old cases, which are no test of the changes, it grew the metal in 19 of the 24 that did (RPBE in 4, and rev-vdW-DF2 in 2 if every adsorbate crowds every other), and wrongly in 3 of the 11 that didn't. It was off by 78 K (16%; +58 K) in 18 lowest reported temperatures of growth, against 47 K for guessing, and by 267 K (50%; +255 K) in 8 of decomposition, or 126 K (24%; +37 K) with graphite, against 86 K. Temperatures outside 50 to 650 °C count as those ends, and without graphite 9 of the 15 precursors didn't decompose below 650 °C. Most of the processes that grew the metal burn the ligands of Ru, Rh or Ir, and none confirms the model's growth from a chloride, or of a silicide or an aluminide. The model also missed our pass mark on published processes for Co, Cu, Ni, Pt, W and four nitrides, with no silicide or aluminide among them. They were listed beforehand, but the model was then changed after runs on closely related cycles, and a few weren't calculated. In rev-vdW-DF2 it grew the metal in 13 of 15 that did (7 if every adsorbate crowds every other, and 4 in RPBE), though two of those were only a Cu precursor's own decomposition. The count stayed at 13 until more of nitrogen's steps were added, which made it 14, but that came after these results had been seen, so the gain is no test. It grew the metal in just 2 of 12 more that had been set aside as poorer tests. It grew a conducting nitride in 2 of 10 that did, and only from 450 °C. Of 28 that gave an oxide, another nitride or nothing, it wrongly grew the conductor in 11 (4 with that crowding), and nothing in 14. With O₂ or O₃ as the only co-reactant, all 12 processes of Co, Cu, Ni and W really gave oxides, but it gave the metal in 7. It was off by a mean 122 K (23% of the absolute temperature; +89 K with its sign) in 11 lowest reported temperatures of growth, most of all on the nitrides, against 79 K for guessing their median. In 11 temperatures of decomposition, many only bounds and none on Cu or Ni, it was off by 264 K (51%; +264 K), or 135 K (26%; +84 K) with graphite, against 66 K. Those figures count as 650 °C the 2 that didn't grow below that, and the 7 that didn't decompose (1 with graphite)."], "members": [{"member": "Co(CH2CHCH2)(CO)3", "note": "No temperature can be given in rev-vdW-DF2, r²SCAN+rVV10, optB88-vdW and RPBE. With shared crowding, 773 K. The precursor's carbon has no sink in the model's main runs, so any that stays shuts the face, and limits the growth by assumption. A lack of deposition by the precursor alone, or a window's upper end, is therefore no sign that it's stable. In the other limit, if its carbon can also become graphite with no barrier, which may be too easy, the precursor alone first goes on depositing at 475 °C in rev-vdW-DF2. Only bare C atoms and chains become graphite, so any other fragments can jam the face, and delay that by over 100 K."}, {"member": "Co(CO)3(NO)", "note": "No temperature can be given in rev-vdW-DF2, r²SCAN+rVV10, optB88-vdW and RPBE. The precursor's carbon has no sink in the model's main runs, so any that stays shuts the face, and limits the growth by assumption. A lack of deposition by the precursor alone, or a window's upper end, is therefore no sign that it's stable. In the other limit, if its carbon can also become graphite with no barrier, which may be too easy, the precursor alone still stops up to 650 °C in rev-vdW-DF2. Other residues, or fragments that don't reach bare C, can still shut the face, so that is no sign of stability either. Near or below the simulated amounts of N* and O*, DFT's layers rebuild the face or react, so their saturation is unsure, and a real face may go on reacting."}, {"member": "Co(EtCp)2", "note": "No temperature can be given in rev-vdW-DF2, r²SCAN+rVV10 and RPBE. Any metal from the precursor by itself grows at this compound face's rates, though it would soon cover the face, so such growth may be false. The precursor's carbon has no sink in the model's main runs, so any that stays shuts the face, and limits the growth by assumption. A lack of deposition by the precursor alone, or a window's upper end, is therefore no sign that it's stable. In the other limit, if its carbon can also become graphite with no barrier, which may be too easy, the precursor alone first goes on depositing at 400 °C in rev-vdW-DF2. Only bare C atoms and chains become graphite, so any other fragments can jam the face, and delay that by over 100 K."}, {"member": "Co(Me-amd)2", "note": "No temperature can be given in rev-vdW-DF2, r²SCAN+rVV10, optB88-vdW and RPBE. The precursor's carbon has no sink in the model's main runs, so any that stays shuts the face, and limits the growth by assumption. A lack of deposition by the precursor alone, or a window's upper end, is therefore no sign that it's stable. In the other limit, if its carbon can also become graphite with no barrier, which may be too easy, the precursor alone first goes on depositing at 350 °C in rev-vdW-DF2. Only bare C atoms and chains become graphite, so any other fragments can jam the face, and delay that by over 100 K. Each functional takes free Co(Me-amd)2 at its own lowest spin, with 1 unpaired electron in rev-vdW-DF2, but 3 in r²SCAN+rVV10. On the face they all began from rev-vdW-DF2's spin, so one that favours another may bind it too weakly, by up to several tenths of an eV."}, {"member": "Co(acac)2", "note": "No temperature can be given in rev-vdW-DF2, r²SCAN+rVV10, optB88-vdW and RPBE. The precursor's carbon has no sink in the model's main runs, so any that stays shuts the face, and limits the growth by assumption. A lack of deposition by the precursor alone, or a window's upper end, is therefore no sign that it's stable. In the other limit, if its carbon can also become graphite with no barrier, which may be too easy, the precursor alone still stops up to 650 °C in rev-vdW-DF2. Other residues, or fragments that don't reach bare C, can still shut the face, so that is no sign of stability either. Each functional takes free Co(acac)2 at its own lowest spin, with 1 unpaired electron in rev-vdW-DF2, but 3 in r²SCAN+rVV10. On the face they all began from rev-vdW-DF2's spin, so one that favours another may bind it too weakly, by up to several tenths of an eV. Near or below the simulated amounts of O*, DFT's layers rebuild the face or react, so their saturation is unsure, and a real face may go on reacting."}, {"member": "Co(acac)3", "note": "No temperature can be given in rev-vdW-DF2, r²SCAN+rVV10, optB88-vdW and RPBE. The precursor's carbon has no sink in the model's main runs, so any that stays shuts the face, and limits the growth by assumption. A lack of deposition by the precursor alone, or a window's upper end, is therefore no sign that it's stable. In the other limit, if its carbon can also become graphite with no barrier, which may be too easy, the precursor alone still stops up to 650 °C in rev-vdW-DF2. Other residues, or fragments that don't reach bare C, can still shut the face, so that is no sign of stability either. Near or below the simulated amounts of O*, DFT's layers rebuild the face or react, so their saturation is unsure, and a real face may go on reacting."}, {"member": "Co(iPr-amd)2", "note": "No temperature can be given in rev-vdW-DF2, r²SCAN+rVV10, optB88-vdW and RPBE. As the precursor lands, a ligand already lets go of much of its hold on the metal, so its binding includes that, and its first barriers aren't those of the whole molecule. Whether a search finds such a form is partly chance, and can make similar precursors' binding differ by over 2 eV. The precursor's carbon has no sink in the model's main runs, so any that stays shuts the face, and limits the growth by assumption. A lack of deposition by the precursor alone, or a window's upper end, is therefore no sign that it's stable. In the other limit, if its carbon can also become graphite with no barrier, which may be too easy, the precursor alone first goes on depositing at 375 °C in rev-vdW-DF2. Only bare C atoms and chains become graphite, so any other fragments can jam the face, and delay that by over 100 K. Each functional takes free Co(iPr-amd)2 at its own lowest spin, with 1 unpaired electron in rev-vdW-DF2, but 3 in r²SCAN+rVV10 and 3 in RPBE. On the face they all began from rev-vdW-DF2's spin, so one that favours another may bind it too weakly, by up to several tenths of an eV."}, {"member": "Co(iPr-dad)2", "note": "No temperature can be given in rev-vdW-DF2, r²SCAN+rVV10, optB88-vdW and RPBE. The precursor's carbon has no sink in the model's main runs, so any that stays shuts the face, and limits the growth by assumption. A lack of deposition by the precursor alone, or a window's upper end, is therefore no sign that it's stable. In the other limit, if its carbon can also become graphite with no barrier, which may be too easy, the precursor alone first goes on depositing at 500 °C in rev-vdW-DF2. Only bare C atoms and chains become graphite, so any other fragments can jam the face, and delay that by over 100 K."}, {"member": "Co(tmeda)Cl2", "note": "No temperature can be given in r²SCAN+rVV10 and RPBE. Any metal from the precursor by itself grows at this compound face's rates, though it would soon cover the face, so such growth may be false. The precursor's carbon has no sink in the model's main runs, so any that stays shuts the face, and limits the growth by assumption. A lack of deposition by the precursor alone, or a window's upper end, is therefore no sign that it's stable. In the other limit, if its carbon can also become graphite with no barrier, which may be too easy, the precursor alone first goes on depositing at 400 °C in rev-vdW-DF2. Only bare C atoms and chains become graphite, so any other fragments can jam the face, and delay that by over 100 K.", "rev-vdW-DF2": 673.0}, {"member": "Co2(CO)8", "note": "With shared crowding, 473 K. Any metal from the precursor by itself grows at this compound face's rates, though it would soon cover the face, so such growth may be false. The precursor's carbon has no sink in the model's main runs, so any that stays shuts the face, and limits the growth by assumption. A lack of deposition by the precursor alone, or a window's upper end, is therefore no sign that it's stable. In the other limit, if its carbon can also become graphite with no barrier, which may be too easy, the precursor alone first goes on depositing at 225 °C in rev-vdW-DF2. Only bare C atoms and chains become graphite, so any other fragments can jam the face, and delay that by over 100 K.", "rev-vdW-DF2": 498.0, "r²SCAN+rVV10": 448.0, "optB88-vdW": 448.0}, {"member": "CoCl2", "note": "None up to 923 K in r²SCAN+rVV10 and RPBE. For this halide the functionals may err downhill. rev-vdW-DF2's enthalpy of 1/2 [CoCl2]2(g) → Co(s) + Cl2(g) at 25 °C is 0.99 eV, 40% under ωB97M-V's 1.66 (which uses the metal's measured sublimation), and optB88-vdW's is near it. So their growth, above all by the precursor alone, may be false or begin too cold. Any metal from the precursor by itself grows at this compound face's rates, though it would soon cover the face, so such growth may be false. In rev-vdW-DF2 CoCl2's dose is over 10,000 times its vapour pressure at 50 to 225 °C, so it would probably just condense there. The model doesn't let it, so any growth there may be false.", "rev-vdW-DF2": 523.0, "optB88-vdW": 598.0}, {"member": "CoCp(CO)2", "note": "No temperature can be given in rev-vdW-DF2, r²SCAN+rVV10, optB88-vdW and RPBE. As the precursor lands, a ligand already lets go of much of its hold on the metal, so its binding includes that, and its first barriers aren't those of the whole molecule. Whether a search finds such a form is partly chance, and can make similar precursors' binding differ by over 2 eV. The precursor's carbon has no sink in the model's main runs, so any that stays shuts the face, and limits the growth by assumption. A lack of deposition by the precursor alone, or a window's upper end, is therefore no sign that it's stable. In the other limit, if its carbon can also become graphite with no barrier, which may be too easy, the precursor alone first goes on depositing at 450 °C in rev-vdW-DF2. Only bare C atoms and chains become graphite, so any other fragments can jam the face, and delay that by over 100 K."}, {"member": "CoH(PF3)4", "note": "None up to 923 K in rev-vdW-DF2, r²SCAN+rVV10 and RPBE. Any metal from the precursor by itself grows at this compound face's rates, though it would soon cover the face, so such growth may be false. ", "optB88-vdW": 923.0}]}, {"quantity": "the lowest temperature at which one dose of the precursor by itself leaves a C atom a nm² in broken ligands, in K", "methods_and_checks": ["Our own mean-field simulations of thermal ALD on one face of the film, every 25 °C from 50 to 650 °C, with rate constants from plane-wave DFT: rev-vdW-DF2's structures and vibrations, and each functional's single points. Doses are 10 Pa of the precursor for 2 s and 100 Pa of each co-reactant for 10 s. optB88-vdW is close kin to rev-vdW-DF2, and RPBE has no dispersion, which can give a molecule a false barrier to landing. The model has only the film's own surface and buries free carbon only where a quantity says so, so it can miss the decomposition that ends a real window. It assumes that by-products never return, so that an uphill cycle can run, that a dose of Si or B limits itself, and that just one layer of a compound film can react in a cycle, and mixes freely. It also assumes that H and a co-reactant's own species don't crowd the precursor's, though in DFT's layers they do. Many windows rest on that, so a note gives rev-vdW-DF2's value with shared crowding where it differs. Each cycle has its own list of steps, whose choice can change a carbon-bearing precursor's growth hundreds of times, and decide whether there is any. A full layer can jam, since a step's products need their whole size in it, which can give a false lack of growth. Growth can be very sensitive to those sizes: making one residue 7% smaller cut one cycle's a hundredfold, and giving fragments that differ only in H their own sizes, in place of one, moved some onsets by over 200 K, in several functionals alike. Growth counts as the film's where it's near its composition, the precursor doesn't go on depositing with its residues, and no one foreign solid stays favoured, with over one atom a nm² of its foreign elements on the face, through all the doses (in unlimited growth, the precursor's) of the last cycle, or of most of the last ones where they swing. One usually is after some dose, so a real film may be impure. Growth doesn't count as self-limited where a longer dose of the precursor, or of a co-reactant with Al or Zn, was found to raise the deposit steeply, to several layers. All four functionals put every checked deposition from a halide, a carbonyl or RuO4 too far uphill, by about half of its enthalpy's mean size, so a lack of growth, or etching, may be false even where they agree. This model missed our pass mark against published processes (70% of each outcome right, and temperatures within 50 K, better than guessing their median and 75% in order). So did an earlier version, whose cases guided its changes. It ran at its own doses, on flat faces, and is fitted to no case, but wasn't built blind to any. Growth counted, self-limited or not, at any temperature that the paper tried, unless one foreign solid stayed favoured. The figures are rev-vdW-DF2's. Its new cases are too few for a pass. Of 6 processes that grew the metal, it grew it in 3, but all of those are just old cases with one more dose. In 6 that grew an oxide or a nitride, it grew no metal, but nothing else either. For 7 precursors, its temperatures of decomposition were a mean 219 K from the published ones (42% of the absolute temperature; +162 K with its sign), or 120 K (23%; +40 K) if their carbon can become graphite, against 85 K for guessing their median. Many of the published ones are only upper bounds, and one is disputed. On the old cases, which are no test of the changes, it grew the metal in 19 of the 24 that did (RPBE in 4, and rev-vdW-DF2 in 2 if every adsorbate crowds every other), and wrongly in 3 of the 11 that didn't. It was off by 78 K (16%; +58 K) in 18 lowest reported temperatures of growth, against 47 K for guessing, and by 267 K (50%; +255 K) in 8 of decomposition, or 126 K (24%; +37 K) with graphite, against 86 K. Temperatures outside 50 to 650 °C count as those ends, and without graphite 9 of the 15 precursors didn't decompose below 650 °C. Most of the processes that grew the metal burn the ligands of Ru, Rh or Ir, and none confirms the model's growth from a chloride, or of a silicide or an aluminide. The model also missed our pass mark on published processes for Co, Cu, Ni, Pt, W and four nitrides, with no silicide or aluminide among them. They were listed beforehand, but the model was then changed after runs on closely related cycles, and a few weren't calculated. In rev-vdW-DF2 it grew the metal in 13 of 15 that did (7 if every adsorbate crowds every other, and 4 in RPBE), though two of those were only a Cu precursor's own decomposition. The count stayed at 13 until more of nitrogen's steps were added, which made it 14, but that came after these results had been seen, so the gain is no test. It grew the metal in just 2 of 12 more that had been set aside as poorer tests. It grew a conducting nitride in 2 of 10 that did, and only from 450 °C. Of 28 that gave an oxide, another nitride or nothing, it wrongly grew the conductor in 11 (4 with that crowding), and nothing in 14. With O₂ or O₃ as the only co-reactant, all 12 processes of Co, Cu, Ni and W really gave oxides, but it gave the metal in 7. It was off by a mean 122 K (23% of the absolute temperature; +89 K with its sign) in 11 lowest reported temperatures of growth, most of all on the nitrides, against 79 K for guessing their median. In 11 temperatures of decomposition, many only bounds and none on Cu or Ni, it was off by 264 K (51%; +264 K), or 135 K (26%; +84 K) with graphite, against 66 K. Those figures count as 650 °C the 2 that didn't grow below that, and the 7 that didn't decompose (1 with graphite)."], "members": [{"member": "Co(CH2CHCH2)(CO)3", "note": "None up to 923 K in RPBE. Perhaps lower in rev-vdW-DF2, r²SCAN+rVV10 and optB88-vdW. The precursor's carbon has no sink in the model's main runs, so any that stays shuts the face, and limits the growth by assumption. A lack of deposition by the precursor alone, or a window's upper end, is therefore no sign that it's stable. In the other limit, if its carbon can also become graphite with no barrier, which may be too easy, the precursor alone first goes on depositing at 475 °C in rev-vdW-DF2. Only bare C atoms and chains become graphite, so any other fragments can jam the face, and delay that by over 100 K."}, {"member": "Co(CO)3(NO)", "note": "None up to 923 K in rev-vdW-DF2, r²SCAN+rVV10, optB88-vdW and RPBE. The precursor's carbon has no sink in the model's main runs, so any that stays shuts the face, and limits the growth by assumption. A lack of deposition by the precursor alone, or a window's upper end, is therefore no sign that it's stable. In the other limit, if its carbon can also become graphite with no barrier, which may be too easy, the precursor alone still stops up to 650 °C in rev-vdW-DF2. Other residues, or fragments that don't reach bare C, can still shut the face, so that is no sign of stability either. Near or below the simulated amounts of N* and O*, DFT's layers rebuild the face or react, so their saturation is unsure, and a real face may go on reacting."}, {"member": "Co(EtCp)2", "note": "None up to 923 K in RPBE. Perhaps lower in rev-vdW-DF2, r²SCAN+rVV10 and optB88-vdW. Any metal from the precursor by itself grows at this compound face's rates, though it would soon cover the face, so such growth may be false. The precursor's carbon has no sink in the model's main runs, so any that stays shuts the face, and limits the growth by assumption. A lack of deposition by the precursor alone, or a window's upper end, is therefore no sign that it's stable. In the other limit, if its carbon can also become graphite with no barrier, which may be too easy, the precursor alone first goes on depositing at 400 °C in rev-vdW-DF2. Only bare C atoms and chains become graphite, so any other fragments can jam the face, and delay that by over 100 K."}, {"member": "Co(Me-amd)2", "note": "None up to 923 K in RPBE. Perhaps lower in rev-vdW-DF2, r²SCAN+rVV10 and optB88-vdW. The precursor's carbon has no sink in the model's main runs, so any that stays shuts the face, and limits the growth by assumption. A lack of deposition by the precursor alone, or a window's upper end, is therefore no sign that it's stable. In the other limit, if its carbon can also become graphite with no barrier, which may be too easy, the precursor alone first goes on depositing at 350 °C in rev-vdW-DF2. Only bare C atoms and chains become graphite, so any other fragments can jam the face, and delay that by over 100 K. Each functional takes free Co(Me-amd)2 at its own lowest spin, with 1 unpaired electron in rev-vdW-DF2, but 3 in r²SCAN+rVV10. On the face they all began from rev-vdW-DF2's spin, so one that favours another may bind it too weakly, by up to several tenths of an eV."}, {"member": "Co(acac)2", "note": "None up to 923 K in RPBE. Perhaps lower in rev-vdW-DF2, r²SCAN+rVV10 and optB88-vdW. The precursor's carbon has no sink in the model's main runs, so any that stays shuts the face, and limits the growth by assumption. A lack of deposition by the precursor alone, or a window's upper end, is therefore no sign that it's stable. In the other limit, if its carbon can also become graphite with no barrier, which may be too easy, the precursor alone still stops up to 650 °C in rev-vdW-DF2. Other residues, or fragments that don't reach bare C, can still shut the face, so that is no sign of stability either. Each functional takes free Co(acac)2 at its own lowest spin, with 1 unpaired electron in rev-vdW-DF2, but 3 in r²SCAN+rVV10. On the face they all began from rev-vdW-DF2's spin, so one that favours another may bind it too weakly, by up to several tenths of an eV. Near or below the simulated amounts of O*, DFT's layers rebuild the face or react, so their saturation is unsure, and a real face may go on reacting."}, {"member": "Co(acac)3", "note": "None up to 923 K in RPBE. Perhaps lower in rev-vdW-DF2, r²SCAN+rVV10 and optB88-vdW. The precursor's carbon has no sink in the model's main runs, so any that stays shuts the face, and limits the growth by assumption. A lack of deposition by the precursor alone, or a window's upper end, is therefore no sign that it's stable. In the other limit, if its carbon can also become graphite with no barrier, which may be too easy, the precursor alone still stops up to 650 °C in rev-vdW-DF2. Other residues, or fragments that don't reach bare C, can still shut the face, so that is no sign of stability either. Near or below the simulated amounts of O*, DFT's layers rebuild the face or react, so their saturation is unsure, and a real face may go on reacting."}, {"member": "Co(iPr-amd)2", "note": "None up to 923 K in RPBE. Perhaps lower in rev-vdW-DF2, r²SCAN+rVV10 and optB88-vdW. As the precursor lands, a ligand already lets go of much of its hold on the metal, so its binding includes that, and its first barriers aren't those of the whole molecule. Whether a search finds such a form is partly chance, and can make similar precursors' binding differ by over 2 eV. The precursor's carbon has no sink in the model's main runs, so any that stays shuts the face, and limits the growth by assumption. A lack of deposition by the precursor alone, or a window's upper end, is therefore no sign that it's stable. In the other limit, if its carbon can also become graphite with no barrier, which may be too easy, the precursor alone first goes on depositing at 375 °C in rev-vdW-DF2. Only bare C atoms and chains become graphite, so any other fragments can jam the face, and delay that by over 100 K. Each functional takes free Co(iPr-amd)2 at its own lowest spin, with 1 unpaired electron in rev-vdW-DF2, but 3 in r²SCAN+rVV10 and 3 in RPBE. On the face they all began from rev-vdW-DF2's spin, so one that favours another may bind it too weakly, by up to several tenths of an eV."}, {"member": "Co(iPr-dad)2", "note": "None up to 923 K in RPBE. Perhaps lower in rev-vdW-DF2, r²SCAN+rVV10 and optB88-vdW. The precursor's carbon has no sink in the model's main runs, so any that stays shuts the face, and limits the growth by assumption. A lack of deposition by the precursor alone, or a window's upper end, is therefore no sign that it's stable. In the other limit, if its carbon can also become graphite with no barrier, which may be too easy, the precursor alone first goes on depositing at 500 °C in rev-vdW-DF2. Only bare C atoms and chains become graphite, so any other fragments can jam the face, and delay that by over 100 K."}, {"member": "Co(tmeda)Cl2", "note": "None up to 923 K in RPBE. Perhaps lower in rev-vdW-DF2 and r²SCAN+rVV10. Any metal from the precursor by itself grows at this compound face's rates, though it would soon cover the face, so such growth may be false. The precursor's carbon has no sink in the model's main runs, so any that stays shuts the face, and limits the growth by assumption. A lack of deposition by the precursor alone, or a window's upper end, is therefore no sign that it's stable. In the other limit, if its carbon can also become graphite with no barrier, which may be too easy, the precursor alone first goes on depositing at 400 °C in rev-vdW-DF2. Only bare C atoms and chains become graphite, so any other fragments can jam the face, and delay that by over 100 K."}, {"member": "Co2(CO)8", "note": "None up to 923 K in rev-vdW-DF2, r²SCAN+rVV10, optB88-vdW and RPBE. Any metal from the precursor by itself grows at this compound face's rates, though it would soon cover the face, so such growth may be false. The precursor's carbon has no sink in the model's main runs, so any that stays shuts the face, and limits the growth by assumption. A lack of deposition by the precursor alone, or a window's upper end, is therefore no sign that it's stable. In the other limit, if its carbon can also become graphite with no barrier, which may be too easy, the precursor alone first goes on depositing at 225 °C in rev-vdW-DF2. Only bare C atoms and chains become graphite, so any other fragments can jam the face, and delay that by over 100 K."}, {"member": "CoCp(CO)2", "note": "Perhaps lower in rev-vdW-DF2, r²SCAN+rVV10, optB88-vdW and RPBE. As the precursor lands, a ligand already lets go of much of its hold on the metal, so its binding includes that, and its first barriers aren't those of the whole molecule. Whether a search finds such a form is partly chance, and can make similar precursors' binding differ by over 2 eV. The precursor's carbon has no sink in the model's main runs, so any that stays shuts the face, and limits the growth by assumption. A lack of deposition by the precursor alone, or a window's upper end, is therefore no sign that it's stable. In the other limit, if its carbon can also become graphite with no barrier, which may be too easy, the precursor alone first goes on depositing at 450 °C in rev-vdW-DF2. Only bare C atoms and chains become graphite, so any other fragments can jam the face, and delay that by over 100 K."}]}, {"quantity": "the lowest temperature at which the precursor by itself goes on depositing if its carbon can also become graphite with no barrier, in K", "methods_and_checks": ["Our own mean-field simulations of thermal ALD on one face of the film, every 25 °C from 50 to 650 °C, with rate constants from plane-wave DFT: rev-vdW-DF2's structures and vibrations, and each functional's single points. Doses are 10 Pa of the precursor for 2 s and 100 Pa of each co-reactant for 10 s. optB88-vdW is close kin to rev-vdW-DF2, and RPBE has no dispersion, which can give a molecule a false barrier to landing. The model has only the film's own surface and buries free carbon only where a quantity says so, so it can miss the decomposition that ends a real window. It assumes that by-products never return, so that an uphill cycle can run, that a dose of Si or B limits itself, and that just one layer of a compound film can react in a cycle, and mixes freely. It also assumes that H and a co-reactant's own species don't crowd the precursor's, though in DFT's layers they do. Many windows rest on that, so a note gives rev-vdW-DF2's value with shared crowding where it differs. Each cycle has its own list of steps, whose choice can change a carbon-bearing precursor's growth hundreds of times, and decide whether there is any. A full layer can jam, since a step's products need their whole size in it, which can give a false lack of growth. Growth can be very sensitive to those sizes: making one residue 7% smaller cut one cycle's a hundredfold, and giving fragments that differ only in H their own sizes, in place of one, moved some onsets by over 200 K, in several functionals alike. Growth counts as the film's where it's near its composition, the precursor doesn't go on depositing with its residues, and no one foreign solid stays favoured, with over one atom a nm² of its foreign elements on the face, through all the doses (in unlimited growth, the precursor's) of the last cycle, or of most of the last ones where they swing. One usually is after some dose, so a real film may be impure. Growth doesn't count as self-limited where a longer dose of the precursor, or of a co-reactant with Al or Zn, was found to raise the deposit steeply, to several layers. All four functionals put every checked deposition from a halide, a carbonyl or RuO4 too far uphill, by about half of its enthalpy's mean size, so a lack of growth, or etching, may be false even where they agree. This model missed our pass mark against published processes (70% of each outcome right, and temperatures within 50 K, better than guessing their median and 75% in order). So did an earlier version, whose cases guided its changes. It ran at its own doses, on flat faces, and is fitted to no case, but wasn't built blind to any. Growth counted, self-limited or not, at any temperature that the paper tried, unless one foreign solid stayed favoured. The figures are rev-vdW-DF2's. Its new cases are too few for a pass. Of 6 processes that grew the metal, it grew it in 3, but all of those are just old cases with one more dose. In 6 that grew an oxide or a nitride, it grew no metal, but nothing else either. For 7 precursors, its temperatures of decomposition were a mean 219 K from the published ones (42% of the absolute temperature; +162 K with its sign), or 120 K (23%; +40 K) if their carbon can become graphite, against 85 K for guessing their median. Many of the published ones are only upper bounds, and one is disputed. On the old cases, which are no test of the changes, it grew the metal in 19 of the 24 that did (RPBE in 4, and rev-vdW-DF2 in 2 if every adsorbate crowds every other), and wrongly in 3 of the 11 that didn't. It was off by 78 K (16%; +58 K) in 18 lowest reported temperatures of growth, against 47 K for guessing, and by 267 K (50%; +255 K) in 8 of decomposition, or 126 K (24%; +37 K) with graphite, against 86 K. Temperatures outside 50 to 650 °C count as those ends, and without graphite 9 of the 15 precursors didn't decompose below 650 °C. Most of the processes that grew the metal burn the ligands of Ru, Rh or Ir, and none confirms the model's growth from a chloride, or of a silicide or an aluminide. The model also missed our pass mark on published processes for Co, Cu, Ni, Pt, W and four nitrides, with no silicide or aluminide among them. They were listed beforehand, but the model was then changed after runs on closely related cycles, and a few weren't calculated. In rev-vdW-DF2 it grew the metal in 13 of 15 that did (7 if every adsorbate crowds every other, and 4 in RPBE), though two of those were only a Cu precursor's own decomposition. The count stayed at 13 until more of nitrogen's steps were added, which made it 14, but that came after these results had been seen, so the gain is no test. It grew the metal in just 2 of 12 more that had been set aside as poorer tests. It grew a conducting nitride in 2 of 10 that did, and only from 450 °C. Of 28 that gave an oxide, another nitride or nothing, it wrongly grew the conductor in 11 (4 with that crowding), and nothing in 14. With O₂ or O₃ as the only co-reactant, all 12 processes of Co, Cu, Ni and W really gave oxides, but it gave the metal in 7. It was off by a mean 122 K (23% of the absolute temperature; +89 K with its sign) in 11 lowest reported temperatures of growth, most of all on the nitrides, against 79 K for guessing their median. In 11 temperatures of decomposition, many only bounds and none on Cu or Ni, it was off by 264 K (51%; +264 K), or 135 K (26%; +84 K) with graphite, against 66 K. Those figures count as 650 °C the 2 that didn't grow below that, and the 7 that didn't decompose (1 with graphite)."], "members": [{"member": "Co(CH2CHCH2)(CO)3", "note": "No temperature can be given in RPBE. With shared crowding, none. The precursor's carbon has no sink in the model's main runs, so any that stays shuts the face, and limits the growth by assumption. A lack of deposition by the precursor alone, or a window's upper end, is therefore no sign that it's stable. In the other limit, if its carbon can also become graphite with no barrier, which may be too easy, the precursor alone first goes on depositing at 475 °C in rev-vdW-DF2. Only bare C atoms and chains become graphite, so any other fragments can jam the face, and delay that by over 100 K.", "rev-vdW-DF2": 748.0, "optB88-vdW": 723.0}, {"member": "Co(CO)3(NO)", "note": "No temperature can be given in rev-vdW-DF2, r²SCAN+rVV10, optB88-vdW and RPBE. The precursor's carbon has no sink in the model's main runs, so any that stays shuts the face, and limits the growth by assumption. A lack of deposition by the precursor alone, or a window's upper end, is therefore no sign that it's stable. In the other limit, if its carbon can also become graphite with no barrier, which may be too easy, the precursor alone still stops up to 650 °C in rev-vdW-DF2. Other residues, or fragments that don't reach bare C, can still shut the face, so that is no sign of stability either. Near or below the simulated amounts of N* and O*, DFT's layers rebuild the face or react, so their saturation is unsure, and a real face may go on reacting."}, {"member": "Co(EtCp)2", "note": "No temperature can be given in RPBE. With shared crowding, none. Any metal from the precursor by itself grows at this compound face's rates, though it would soon cover the face, so such growth may be false. The precursor's carbon has no sink in the model's main runs, so any that stays shuts the face, and limits the growth by assumption. A lack of deposition by the precursor alone, or a window's upper end, is therefore no sign that it's stable. In the other limit, if its carbon can also become graphite with no barrier, which may be too easy, the precursor alone first goes on depositing at 400 °C in rev-vdW-DF2. Only bare C atoms and chains become graphite, so any other fragments can jam the face, and delay that by over 100 K.", "rev-vdW-DF2": 673.0, "optB88-vdW": 698.0}, {"member": "Co(Me-amd)2", "note": "No temperature can be given in RPBE. With shared crowding, none. The precursor's carbon has no sink in the model's main runs, so any that stays shuts the face, and limits the growth by assumption. A lack of deposition by the precursor alone, or a window's upper end, is therefore no sign that it's stable. In the other limit, if its carbon can also become graphite with no barrier, which may be too easy, the precursor alone first goes on depositing at 350 °C in rev-vdW-DF2. Only bare C atoms and chains become graphite, so any other fragments can jam the face, and delay that by over 100 K. Each functional takes free Co(Me-amd)2 at its own lowest spin, with 1 unpaired electron in rev-vdW-DF2, but 3 in r²SCAN+rVV10. On the face they all began from rev-vdW-DF2's spin, so one that favours another may bind it too weakly, by up to several tenths of an eV.", "rev-vdW-DF2": 623.0, "r²SCAN+rVV10": 698.0, "optB88-vdW": 598.0}, {"member": "Co(acac)2", "note": "No temperature can be given in rev-vdW-DF2, r²SCAN+rVV10, optB88-vdW and RPBE. The precursor's carbon has no sink in the model's main runs, so any that stays shuts the face, and limits the growth by assumption. A lack of deposition by the precursor alone, or a window's upper end, is therefore no sign that it's stable. In the other limit, if its carbon can also become graphite with no barrier, which may be too easy, the precursor alone still stops up to 650 °C in rev-vdW-DF2. Other residues, or fragments that don't reach bare C, can still shut the face, so that is no sign of stability either. Each functional takes free Co(acac)2 at its own lowest spin, with 1 unpaired electron in rev-vdW-DF2, but 3 in r²SCAN+rVV10. On the face they all began from rev-vdW-DF2's spin, so one that favours another may bind it too weakly, by up to several tenths of an eV. Near or below the simulated amounts of O*, DFT's layers rebuild the face or react, so their saturation is unsure, and a real face may go on reacting."}, {"member": "Co(acac)3", "note": "No temperature can be given in rev-vdW-DF2, r²SCAN+rVV10, optB88-vdW and RPBE. The precursor's carbon has no sink in the model's main runs, so any that stays shuts the face, and limits the growth by assumption. A lack of deposition by the precursor alone, or a window's upper end, is therefore no sign that it's stable. In the other limit, if its carbon can also become graphite with no barrier, which may be too easy, the precursor alone still stops up to 650 °C in rev-vdW-DF2. Other residues, or fragments that don't reach bare C, can still shut the face, so that is no sign of stability either. Near or below the simulated amounts of O*, DFT's layers rebuild the face or react, so their saturation is unsure, and a real face may go on reacting."}, {"member": "Co(iPr-amd)2", "note": "No temperature can be given in RPBE. With shared crowding, none. As the precursor lands, a ligand already lets go of much of its hold on the metal, so its binding includes that, and its first barriers aren't those of the whole molecule. Whether a search finds such a form is partly chance, and can make similar precursors' binding differ by over 2 eV. The precursor's carbon has no sink in the model's main runs, so any that stays shuts the face, and limits the growth by assumption. A lack of deposition by the precursor alone, or a window's upper end, is therefore no sign that it's stable. In the other limit, if its carbon can also become graphite with no barrier, which may be too easy, the precursor alone first goes on depositing at 375 °C in rev-vdW-DF2. Only bare C atoms and chains become graphite, so any other fragments can jam the face, and delay that by over 100 K. Each functional takes free Co(iPr-amd)2 at its own lowest spin, with 1 unpaired electron in rev-vdW-DF2, but 3 in r²SCAN+rVV10 and 3 in RPBE. On the face they all began from rev-vdW-DF2's spin, so one that favours another may bind it too weakly, by up to several tenths of an eV.", "r²SCAN+rVV10": 698.0, "optB88-vdW": 623.0}, {"member": "Co(iPr-dad)2", "note": "No temperature can be given in RPBE. With shared crowding, none. The precursor's carbon has no sink in the model's main runs, so any that stays shuts the face, and limits the growth by assumption. A lack of deposition by the precursor alone, or a window's upper end, is therefore no sign that it's stable. In the other limit, if its carbon can also become graphite with no barrier, which may be too easy, the precursor alone first goes on depositing at 500 °C in rev-vdW-DF2. Only bare C atoms and chains become graphite, so any other fragments can jam the face, and delay that by over 100 K.", "rev-vdW-DF2": 773.0, "r²SCAN+rVV10": 848.0, "optB88-vdW": 773.0}, {"member": "Co(tmeda)Cl2", "note": "No temperature can be given in RPBE. With shared crowding, none. Any metal from the precursor by itself grows at this compound face's rates, though it would soon cover the face, so such growth may be false. The precursor's carbon has no sink in the model's main runs, so any that stays shuts the face, and limits the growth by assumption. A lack of deposition by the precursor alone, or a window's upper end, is therefore no sign that it's stable. In the other limit, if its carbon can also become graphite with no barrier, which may be too easy, the precursor alone first goes on depositing at 400 °C in rev-vdW-DF2. Only bare C atoms and chains become graphite, so any other fragments can jam the face, and delay that by over 100 K.", "rev-vdW-DF2": 673.0, "r²SCAN+rVV10": 773.0}, {"member": "Co2(CO)8", "note": "With shared crowding, 473 K. Any metal from the precursor by itself grows at this compound face's rates, though it would soon cover the face, so such growth may be false. The precursor's carbon has no sink in the model's main runs, so any that stays shuts the face, and limits the growth by assumption. A lack of deposition by the precursor alone, or a window's upper end, is therefore no sign that it's stable. In the other limit, if its carbon can also become graphite with no barrier, which may be too easy, the precursor alone first goes on depositing at 225 °C in rev-vdW-DF2. Only bare C atoms and chains become graphite, so any other fragments can jam the face, and delay that by over 100 K.", "rev-vdW-DF2": 498.0, "r²SCAN+rVV10": 448.0, "optB88-vdW": 448.0}, {"member": "CoCp(CO)2", "note": "With shared crowding, 748 K. As the precursor lands, a ligand already lets go of much of its hold on the metal, so its binding includes that, and its first barriers aren't those of the whole molecule. Whether a search finds such a form is partly chance, and can make similar precursors' binding differ by over 2 eV. The precursor's carbon has no sink in the model's main runs, so any that stays shuts the face, and limits the growth by assumption. A lack of deposition by the precursor alone, or a window's upper end, is therefore no sign that it's stable. In the other limit, if its carbon can also become graphite with no barrier, which may be too easy, the precursor alone first goes on depositing at 450 °C in rev-vdW-DF2. Only bare C atoms and chains become graphite, so any other fragments can jam the face, and delay that by over 100 K.", "rev-vdW-DF2": 723.0, "r²SCAN+rVV10": 748.0, "optB88-vdW": 748.0, "RPBE": 898.0}]}, {"quantity": "the width of the film's window of self-limited growth up to 400 °C, in K (25 for each temperature in it)", "methods_and_checks": ["Our own mean-field simulations of thermal ALD on one face of the film, every 25 °C from 50 to 650 °C, with rate constants from plane-wave DFT: rev-vdW-DF2's structures and vibrations, and each functional's single points. Doses are 10 Pa of the precursor for 2 s and 100 Pa of each co-reactant for 10 s. optB88-vdW is close kin to rev-vdW-DF2, and RPBE has no dispersion, which can give a molecule a false barrier to landing. The model has only the film's own surface and buries free carbon only where a quantity says so, so it can miss the decomposition that ends a real window. It assumes that by-products never return, so that an uphill cycle can run, that a dose of Si or B limits itself, and that just one layer of a compound film can react in a cycle, and mixes freely. It also assumes that H and a co-reactant's own species don't crowd the precursor's, though in DFT's layers they do. Many windows rest on that, so a note gives rev-vdW-DF2's value with shared crowding where it differs. Each cycle has its own list of steps, whose choice can change a carbon-bearing precursor's growth hundreds of times, and decide whether there is any. A full layer can jam, since a step's products need their whole size in it, which can give a false lack of growth. Growth can be very sensitive to those sizes: making one residue 7% smaller cut one cycle's a hundredfold, and giving fragments that differ only in H their own sizes, in place of one, moved some onsets by over 200 K, in several functionals alike. Growth counts as the film's where it's near its composition, the precursor doesn't go on depositing with its residues, and no one foreign solid stays favoured, with over one atom a nm² of its foreign elements on the face, through all the doses (in unlimited growth, the precursor's) of the last cycle, or of most of the last ones where they swing. One usually is after some dose, so a real film may be impure. Growth doesn't count as self-limited where a longer dose of the precursor, or of a co-reactant with Al or Zn, was found to raise the deposit steeply, to several layers. All four functionals put every checked deposition from a halide, a carbonyl or RuO4 too far uphill, by about half of its enthalpy's mean size, so a lack of growth, or etching, may be false even where they agree. This model missed our pass mark against published processes (70% of each outcome right, and temperatures within 50 K, better than guessing their median and 75% in order). So did an earlier version, whose cases guided its changes. It ran at its own doses, on flat faces, and is fitted to no case, but wasn't built blind to any. Growth counted, self-limited or not, at any temperature that the paper tried, unless one foreign solid stayed favoured. The figures are rev-vdW-DF2's. Its new cases are too few for a pass. Of 6 processes that grew the metal, it grew it in 3, but all of those are just old cases with one more dose. In 6 that grew an oxide or a nitride, it grew no metal, but nothing else either. For 7 precursors, its temperatures of decomposition were a mean 219 K from the published ones (42% of the absolute temperature; +162 K with its sign), or 120 K (23%; +40 K) if their carbon can become graphite, against 85 K for guessing their median. Many of the published ones are only upper bounds, and one is disputed. On the old cases, which are no test of the changes, it grew the metal in 19 of the 24 that did (RPBE in 4, and rev-vdW-DF2 in 2 if every adsorbate crowds every other), and wrongly in 3 of the 11 that didn't. It was off by 78 K (16%; +58 K) in 18 lowest reported temperatures of growth, against 47 K for guessing, and by 267 K (50%; +255 K) in 8 of decomposition, or 126 K (24%; +37 K) with graphite, against 86 K. Temperatures outside 50 to 650 °C count as those ends, and without graphite 9 of the 15 precursors didn't decompose below 650 °C. Most of the processes that grew the metal burn the ligands of Ru, Rh or Ir, and none confirms the model's growth from a chloride, or of a silicide or an aluminide. The model also missed our pass mark on published processes for Co, Cu, Ni, Pt, W and four nitrides, with no silicide or aluminide among them. They were listed beforehand, but the model was then changed after runs on closely related cycles, and a few weren't calculated. In rev-vdW-DF2 it grew the metal in 13 of 15 that did (7 if every adsorbate crowds every other, and 4 in RPBE), though two of those were only a Cu precursor's own decomposition. The count stayed at 13 until more of nitrogen's steps were added, which made it 14, but that came after these results had been seen, so the gain is no test. It grew the metal in just 2 of 12 more that had been set aside as poorer tests. It grew a conducting nitride in 2 of 10 that did, and only from 450 °C. Of 28 that gave an oxide, another nitride or nothing, it wrongly grew the conductor in 11 (4 with that crowding), and nothing in 14. With O₂ or O₃ as the only co-reactant, all 12 processes of Co, Cu, Ni and W really gave oxides, but it gave the metal in 7. It was off by a mean 122 K (23% of the absolute temperature; +89 K with its sign) in 11 lowest reported temperatures of growth, most of all on the nitrides, against 79 K for guessing their median. In 11 temperatures of decomposition, many only bounds and none on Cu or Ni, it was off by 264 K (51%; +264 K), or 135 K (26%; +84 K) with graphite, against 66 K. Those figures count as 650 °C the 2 that didn't grow below that, and the 7 that didn't decompose (1 with graphite)."], "members": [{"member": "Co(CH2CHCH2)(CO)3", "note": "The precursor's carbon has no sink in the model's main runs, so any that stays shuts the face, and limits the growth by assumption. A lack of deposition by the precursor alone, or a window's upper end, is therefore no sign that it's stable. In the other limit, if its carbon can also become graphite with no barrier, which may be too easy, the precursor alone first goes on depositing at 475 °C in rev-vdW-DF2. Only bare C atoms and chains become graphite, so any other fragments can jam the face, and delay that by over 100 K.", "rev-vdW-DF2": 0.0, "r²SCAN+rVV10": 0.0, "optB88-vdW": 0.0, "RPBE": 0.0}, {"member": "Co(CO)3(NO)", "note": "The precursor's carbon has no sink in the model's main runs, so any that stays shuts the face, and limits the growth by assumption. A lack of deposition by the precursor alone, or a window's upper end, is therefore no sign that it's stable. In the other limit, if its carbon can also become graphite with no barrier, which may be too easy, the precursor alone still stops up to 650 °C in rev-vdW-DF2. Other residues, or fragments that don't reach bare C, can still shut the face, so that is no sign of stability either. Near or below the simulated amounts of N* and O*, DFT's layers rebuild the face or react, so their saturation is unsure, and a real face may go on reacting.", "rev-vdW-DF2": 0.0, "r²SCAN+rVV10": 0.0, "optB88-vdW": 0.0, "RPBE": 0.0}, {"member": "Co(EtCp)2", "note": "Any metal from the precursor by itself grows at this compound face's rates, though it would soon cover the face, so such growth may be false. The precursor's carbon has no sink in the model's main runs, so any that stays shuts the face, and limits the growth by assumption. A lack of deposition by the precursor alone, or a window's upper end, is therefore no sign that it's stable. In the other limit, if its carbon can also become graphite with no barrier, which may be too easy, the precursor alone first goes on depositing at 400 °C in rev-vdW-DF2. Only bare C atoms and chains become graphite, so any other fragments can jam the face, and delay that by over 100 K. ", "rev-vdW-DF2": 0.0, "r²SCAN+rVV10": 0.0, "optB88-vdW": 0.0, "RPBE": 0.0}, {"member": "Co(Me-amd)2", "note": "The precursor's carbon has no sink in the model's main runs, so any that stays shuts the face, and limits the growth by assumption. A lack of deposition by the precursor alone, or a window's upper end, is therefore no sign that it's stable. In the other limit, if its carbon can also become graphite with no barrier, which may be too easy, the precursor alone first goes on depositing at 350 °C in rev-vdW-DF2. Only bare C atoms and chains become graphite, so any other fragments can jam the face, and delay that by over 100 K. Each functional takes free Co(Me-amd)2 at its own lowest spin, with 1 unpaired electron in rev-vdW-DF2, but 3 in r²SCAN+rVV10. On the face they all began from rev-vdW-DF2's spin, so one that favours another may bind it too weakly, by up to several tenths of an eV.", "rev-vdW-DF2": 0.0, "r²SCAN+rVV10": 0.0, "optB88-vdW": 0.0, "RPBE": 0.0}, {"member": "Co(acac)2", "note": "The precursor's carbon has no sink in the model's main runs, so any that stays shuts the face, and limits the growth by assumption. A lack of deposition by the precursor alone, or a window's upper end, is therefore no sign that it's stable. In the other limit, if its carbon can also become graphite with no barrier, which may be too easy, the precursor alone still stops up to 650 °C in rev-vdW-DF2. Other residues, or fragments that don't reach bare C, can still shut the face, so that is no sign of stability either. Each functional takes free Co(acac)2 at its own lowest spin, with 1 unpaired electron in rev-vdW-DF2, but 3 in r²SCAN+rVV10. On the face they all began from rev-vdW-DF2's spin, so one that favours another may bind it too weakly, by up to several tenths of an eV. Near or below the simulated amounts of O*, DFT's layers rebuild the face or react, so their saturation is unsure, and a real face may go on reacting.", "rev-vdW-DF2": 0.0, "r²SCAN+rVV10": 0.0, "optB88-vdW": 0.0, "RPBE": 0.0}, {"member": "Co(acac)3", "note": "The precursor's carbon has no sink in the model's main runs, so any that stays shuts the face, and limits the growth by assumption. A lack of deposition by the precursor alone, or a window's upper end, is therefore no sign that it's stable. In the other limit, if its carbon can also become graphite with no barrier, which may be too easy, the precursor alone still stops up to 650 °C in rev-vdW-DF2. Other residues, or fragments that don't reach bare C, can still shut the face, so that is no sign of stability either. Near or below the simulated amounts of O*, DFT's layers rebuild the face or react, so their saturation is unsure, and a real face may go on reacting.", "rev-vdW-DF2": 0.0, "r²SCAN+rVV10": 0.0, "optB88-vdW": 0.0, "RPBE": 0.0}, {"member": "Co(iPr-amd)2", "note": "As the precursor lands, a ligand already lets go of much of its hold on the metal, so its binding includes that, and its first barriers aren't those of the whole molecule. Whether a search finds such a form is partly chance, and can make similar precursors' binding differ by over 2 eV. The precursor's carbon has no sink in the model's main runs, so any that stays shuts the face, and limits the growth by assumption. A lack of deposition by the precursor alone, or a window's upper end, is therefore no sign that it's stable. In the other limit, if its carbon can also become graphite with no barrier, which may be too easy, the precursor alone first goes on depositing at 375 °C in rev-vdW-DF2. Only bare C atoms and chains become graphite, so any other fragments can jam the face, and delay that by over 100 K. Each functional takes free Co(iPr-amd)2 at its own lowest spin, with 1 unpaired electron in rev-vdW-DF2, but 3 in r²SCAN+rVV10 and 3 in RPBE. On the face they all began from rev-vdW-DF2's spin, so one that favours another may bind it too weakly, by up to several tenths of an eV. At 350 °C in optB88-vdW the cycles don't settle, but swing, and their mean is given. Such swings need the model's uniform layer, and may not be real.", "rev-vdW-DF2": 0.0, "r²SCAN+rVV10": 0.0, "optB88-vdW": 0.0, "RPBE": 0.0}, {"member": "Co(iPr-dad)2", "note": "The precursor's carbon has no sink in the model's main runs, so any that stays shuts the face, and limits the growth by assumption. A lack of deposition by the precursor alone, or a window's upper end, is therefore no sign that it's stable. In the other limit, if its carbon can also become graphite with no barrier, which may be too easy, the precursor alone first goes on depositing at 500 °C in rev-vdW-DF2. Only bare C atoms and chains become graphite, so any other fragments can jam the face, and delay that by over 100 K. ", "rev-vdW-DF2": 0.0, "r²SCAN+rVV10": 0.0, "optB88-vdW": 0.0, "RPBE": 0.0}, {"member": "Co(tmeda)Cl2", "note": "Any metal from the precursor by itself grows at this compound face's rates, though it would soon cover the face, so such growth may be false. The precursor's carbon has no sink in the model's main runs, so any that stays shuts the face, and limits the growth by assumption. A lack of deposition by the precursor alone, or a window's upper end, is therefore no sign that it's stable. In the other limit, if its carbon can also become graphite with no barrier, which may be too easy, the precursor alone first goes on depositing at 400 °C in rev-vdW-DF2. Only bare C atoms and chains become graphite, so any other fragments can jam the face, and delay that by over 100 K. Growth counts as self-limited at 500 to 550 °C in optB88-vdW, but may not be saturated, since at up to 100 K less the deposit rises steeply with a longer dose. ", "rev-vdW-DF2": 0.0, "r²SCAN+rVV10": 0.0, "optB88-vdW": 0.0, "RPBE": 0.0}, {"member": "Co2(CO)8", "note": "Any metal from the precursor by itself grows at this compound face's rates, though it would soon cover the face, so such growth may be false. The precursor's carbon has no sink in the model's main runs, so any that stays shuts the face, and limits the growth by assumption. A lack of deposition by the precursor alone, or a window's upper end, is therefore no sign that it's stable. In the other limit, if its carbon can also become graphite with no barrier, which may be too easy, the precursor alone first goes on depositing at 225 °C in rev-vdW-DF2. Only bare C atoms and chains become graphite, so any other fragments can jam the face, and delay that by over 100 K.", "rev-vdW-DF2": 0.0, "r²SCAN+rVV10": 0.0, "optB88-vdW": 0.0, "RPBE": 0.0}, {"member": "CoCl2", "note": "For this halide the functionals may err downhill. rev-vdW-DF2's enthalpy of 1/2 [CoCl2]2(g) → Co(s) + Cl2(g) at 25 °C is 0.99 eV, 40% under ωB97M-V's 1.66 (which uses the metal's measured sublimation), and optB88-vdW's is near it. So their growth, above all by the precursor alone, may be false or begin too cold. Any metal from the precursor by itself grows at this compound face's rates, though it would soon cover the face, so such growth may be false. In rev-vdW-DF2 CoCl2's dose is over 10,000 times its vapour pressure at 50 to 225 °C, so it would probably just condense there. The model doesn't let it, so any growth there may be false.", "rev-vdW-DF2": 0.0, "r²SCAN+rVV10": 0.0, "optB88-vdW": 0.0, "RPBE": 0.0}, {"member": "CoCp(CO)2", "note": "As the precursor lands, a ligand already lets go of much of its hold on the metal, so its binding includes that, and its first barriers aren't those of the whole molecule. Whether a search finds such a form is partly chance, and can make similar precursors' binding differ by over 2 eV. The precursor's carbon has no sink in the model's main runs, so any that stays shuts the face, and limits the growth by assumption. A lack of deposition by the precursor alone, or a window's upper end, is therefore no sign that it's stable. In the other limit, if its carbon can also become graphite with no barrier, which may be too easy, the precursor alone first goes on depositing at 450 °C in rev-vdW-DF2. Only bare C atoms and chains become graphite, so any other fragments can jam the face, and delay that by over 100 K. At 250 °C in RPBE, where no growth is given, Co starts to deposit within 200 more cycles, though perhaps not as the pure film. A functional was run so long at one temperature at most, so growth may start late at others too.", "rev-vdW-DF2": 0.0, "r²SCAN+rVV10": 0.0, "optB88-vdW": 0.0, "RPBE": 0.0}, {"member": "CoH(PF3)4", "note": "Any metal from the precursor by itself grows at this compound face's rates, though it would soon cover the face, so such growth may be false. ", "rev-vdW-DF2": 0.0, "r²SCAN+rVV10": 0.0, "optB88-vdW": 0.0, "RPBE": 0.0}], "agreement": {"margin": 25.0, "all methods but RPBE": {"on_each_member's_sign": {"agree": 0, "disagree": 0, "too_close_to_tell": 13}, "on_each_pair's_order": {"agree": 0, "disagree": 0, "too_close_to_tell": 78}}, "all methods": {"on_each_member's_sign": {"agree": 0, "disagree": 0, "too_close_to_tell": 13}, "on_each_pair's_order": {"agree": 0, "disagree": 0, "too_close_to_tell": 78}}, "r²SCAN+rVV10 against rev-vdW-DF2": {"on_each_member's_sign": {"agree": 0, "disagree": 0, "too_close_to_tell": 13}, "on_each_pair's_order": {"agree": 0, "disagree": 0, "too_close_to_tell": 78}, "mean_difference": 0.0, "mean_absolute_difference_as_percent_of_the_mean_size": null, "mean_absolute_difference_in_changes_between_members_as_percent_of_their_mean_size": null}, "optB88-vdW against rev-vdW-DF2": {"on_each_member's_sign": {"agree": 0, "disagree": 0, "too_close_to_tell": 13}, "on_each_pair's_order": {"agree": 0, "disagree": 0, "too_close_to_tell": 78}, "mean_difference": 0.0, "mean_absolute_difference_as_percent_of_the_mean_size": null, "mean_absolute_difference_in_changes_between_members_as_percent_of_their_mean_size": null}, "RPBE against rev-vdW-DF2": {"on_each_member's_sign": {"agree": 0, "disagree": 0, "too_close_to_tell": 13}, "on_each_pair's_order": {"agree": 0, "disagree": 0, "too_close_to_tell": 78}, "mean_difference": 0.0, "mean_absolute_difference_as_percent_of_the_mean_size": null, "mean_absolute_difference_in_changes_between_members_as_percent_of_their_mean_size": null}}}]}